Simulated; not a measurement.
{"material": "I4₁/a SrAu₂O₄(100) on Fd-3m ZnGa₂O₄(111)", "family": "junctions of semiconductors and insulators", "design": {"substrate": "ZnGa2O4", "film": "SrAu2O4", "fit": 1}, "method": "One abrupt interface between two stoichiometric slabs in vacuum, at 0 K, with the film strained to the substrate. Indices are on the axes of each space group's standard setting. Each crystal was relaxed beforehand in r²SCAN+rVV10 in VASP. The learned potential PET-MAD ranked its faces and endings, and with D3 chose the arrangement, and but for magnetic metals and some other magnets set the film's thinning and inner displacements and each slab's far face, which DFT holds as they are. r²SCAN+rVV10 in our DFT code (PAW, 480 eV, dipole correction) relaxed up to 6 Å on each side of the interface, and the same atoms of each slab alone, for up to three pairs of endings. The values are those of the pair with the highest work of separation less the cost of its two cuts, which is the potential's less what the bare slabs gain in DFT. Band edges are those of the unstrained bulk crystals in HSE06, plus any spin–orbit shift from r²SCAN in VASP, lined up by the atoms' potentials in each slab's middle, and followed to the interface along any field there.", "check_against_measurements": {"summary": "The valence offsets were compared with published measurements on 103 pairs, whatever face was measured, and the conduction offsets on 40, many of them derived from measured gaps. They were 0.91 and 0.93 eV off (root mean square). Half of the valence offsets were within 0.38 eV, but 19 missed by over 1 eV, and the worst by 3.9 eV. Sorted afterwards, those with a face that is said to be made neutral by a partly filled plane, or with a warning of a field, did no better than predicting no change, and those with a gap of over 6 eV were about 1.2 eV off. The work and the dipole are unchecked. About a fifth of the library was added after this comparison: most of its magnets, ordered alloys and semimetals, every crystal of over 24 atoms, and those with Pr, Nd or a noble gas.", "properties": {"valence offset": {"bar": "missed, with a mean error in a change of 0.92 eV, against a bar of 0.35 and 1.76 for predicting no change", "least_change_taken_as_resolved": "0.95 eV"}, "conduction offset": {"bar": "missed, with a mean error in a change of 0.70 eV, against a bar of 0.35 and 1.42 for predicting no change", "least_change_taken_as_resolved": "0.95 eV"}}}, "known_limit": "Our DFT code often warns that a k-mesh, which is shifted off Γ, lacks the crystal's symmetry. For 107 bulk crystals with that warning, the HSE06 gaps were within 0.1 eV of VASP's. Its effect on the slabs is untested.", "warnings": ["Nothing tests how far the two crystals would react in time, or whether this interface could be grown. Other faces, endings or oxygen contents can give very different values."], "caution": "Some of these results are doubtful; see the notes after them.", "substrate": {"formula": "ZnGa2O4", "space_group": "Fd-3m", "lattice_lengths_A": [8.322, 8.322, 8.322], "face": "(111)", "cells_in_the_ending": 2, "outer_planes_before_relaxing": "Ga, Zn₂ at 0.6 Å, O₈ at 1.3 Å, Ga₆ at 2.4 Å", "on_the_relaxed_bare_face": "each element's outermost atom lies at a depth of 0.0 Å for Ga, 0.7 Å for Zn and 0.8 Å for O", "hse06_gap_eV": 4.42, "r2scan_rvv10_gap_without_spin_orbit_coupling_eV": 3.2, "spin_orbit_coupling_included": true, "bare_ionisation_energy_eV": 6.49, "bare_electron_affinity_eV": 2.07}, "film": {"formula": "SrAu2O4", "space_group": "I4_1/a", "lattice_lengths_A": [6.176, 6.176, 10.201], "face": "(100)", "cells_in_the_ending": 1, "outer_planes_before_relaxing": "AuO, O at 0.4 Å, O₂ at 0.8 Å, Sr₂Au₂ at 1.7 Å (the cut goes through a plane of Au₂O₂, and leaves it partly filled, with AuO)", "on_the_relaxed_bare_face": "each element's outermost atom lies at a depth of 0.0 Å for O, 0.3 Å for Au and 1.7 Å for Sr", "note": "The lattice lengths are the unstrained crystal's, and the bare levels the strained film's.", "hse06_gap_eV": 3.13, "r2scan_rvv10_gap_without_spin_orbit_coupling_eV": 1.93, "spin_orbit_coupling_included": true, "bare_ionisation_energy_eV": 7.46, "bare_electron_affinity_eV": 4.33}, "fit": "1 cell of SrAu₂O₄(100) on 2 of ZnGa₂O₄(111), with [010] along [1-10], in 60.0 Å² and 196 atoms; the film is strained by −0.1% and −4.7% in the plane and +2.6% along its normal", "values": {"valence_offset_eV": 0.12, "conduction_offset_eV": -1.17, "work_of_separation_J_per_m2": 2.01, "shortest_distance_across_A": 1.83, "interface_dipole_eV": 1.09, "alignment": "between types I and II, as the two valence edges are nearly level"}, "standard_errors": {}, "definitions": {"valence_offset_eV": "The film's valence edge less the substrate's.", "conduction_offset_eV": "The film's conduction edge less the substrate's.", "work_of_separation_J_per_m2": "The energy to part the interface into two relaxed slabs, with the film still strained.", "shortest_distance_across_A": "The shortest distance between an atom of the substrate and one of the film.", "interface_dipole_eV": "How far joining raises the film's levels against the substrate's, from where a common vacuum level puts them."}, "search": ["the learned potential PET-MAD, with D3's dispersion, relaxed 32 placings, and has a work of separation of 2.06 J/m² for this one", "ZnGa₂O₄(111) is made neutral by a partly filled outer plane, and ends, before relaxing and in 2 cells of its face, in Ga, Zn₂ at 0.6 Å, O₈ at 1.3 Å, Ga₆ at 2.4 Å", "SrAu₂O₄ ends, before relaxing and in one cell of its face, in AuO, O at 0.4 Å, O₂ at 0.8 Å, Sr₂Au₂ at 1.7 Å (the cut goes through a plane of Au₂O₂, and leaves it partly filled, with AuO)"], "other_endings": [], "bonding": "shortest distance across 1.83 Å (O–Ga, the film's atom first); contacts within 1.17 times their covalent radii and 0.7 Å of both atoms' shortest: O–Ga 3.3 per nm² at 1.83–2.19 Å, Au–O 1.7 per nm² at 2.00 Å, O–Zn 1.7 per nm² at 2.18 Å, Sr–O 1.7 per nm² at 2.41 Å", "structure": {"cell_A": [[-2.942, 5.096, 0.0], [-8.827, -5.096, 0.0], [0.0, 0.0, 53.76]], "symbols": "Ga Zn Zn O O O O O O O O Ga Ga Ga Ga Ga Ga O O O O O O O O Zn Zn Ga Ga Zn Zn O O O O O O O O Ga Ga Ga Ga Ga Ga O O O O O O O O Zn Zn Ga Ga Zn Zn O O O O O O O O Ga Ga Ga Ga Ga Ga O O O O O O O O Zn Zn Ga Ga Zn Zn O O O O O O O O Ga Ga Ga Ga Ga Ga O O O O O O O O Zn Zn Ga O Au O O O Sr Sr Au Au O O O O Au Au O O O O Sr Sr Au Au O O O O Au Au O O O O Sr Sr Au Au O O O O Au Au O O O O Sr Sr Au Au O O O O Au Au O O O O Sr Sr Au Au O O O O Au Au O O O O Sr Sr Au Au O O O Au O", "substrate_atoms": 112, "positions_from_the_learned_potential_A": [[-5.89, 3.39, 7.36], [-8.92, 1.65, 8.06], [-2.86, 1.74, 8.1], [-7.44, -2.47, 8.38], [-7.25, 2.6, 8.22], [-8.8, -0.12, 8.38], [-4.54, 2.58, 8.21], [-10.18, -2.48, 8.42], [-2.98, -0.13, 8.21], [-0.04, -0.02, 8.51], [-5.85, 0.02, 8.53], [-4.49, -0.83, 9.56], [-4.32, 4.3, 9.59], [-5.91, 1.62, 9.56], [-10.25, -0.83, 9.37], [-7.38, -0.87, 9.35], [-8.79, -3.37, 9.37], [-2.94, -1.69, 10.4], [-8.81, -1.69, 10.51], [-7.22, 0.8, 10.69], [-10.45, 0.76, 10.65], [-5.86, -1.56, 10.69], [-1.37, 0.77, 10.69], [-4.5, 0.8, 10.66], [-2.96, 3.53, 10.69], [-5.93, -3.42, 11.32], [-2.9, 1.72, 11.35], [-8.79, -5.08, 11.89], [-5.92, -0.02, 11.92], [-5.88, 3.4, 12.5], [-8.84, -1.7, 12.44], [-4.55, -0.77, 13.17], [-1.34, -0.77, 13.17], [-5.88, 1.54, 13.17], [-10.43, -0.77, 13.17], [-7.22, -0.77, 13.17], [-8.83, -3.55, 13.17], [-8.83, 1.7, 13.28], [-2.94, 1.7, 13.28], [-1.47, 0.85, 14.31], [-7.36, -4.25, 14.31], [-2.94, 3.4, 14.31], [-7.36, 0.85, 14.31], [-4.41, 0.85, 14.31], [-5.88, -1.7, 14.31], [-8.83, -5.1, 15.35], [-5.88, 0.0, 15.35], [-4.28, 2.47, 15.46], [-4.55, -2.63, 15.46], [-2.94, 0.16, 15.46], [-7.22, -2.63, 15.46], [-1.61, 2.47, 15.46], [-8.83, 0.16, 15.46], [-5.88, 3.4, 16.12], [-8.83, -1.7, 16.12], [-5.88, -3.4, 16.72], [-2.94, 1.7, 16.72], [-8.83, -5.1, 17.32], [-5.88, 0.0, 17.32], [-1.61, 0.93, 17.97], [-7.22, -4.17, 17.97], [-2.94, 3.24, 17.97], [-7.49, 0.93, 17.97], [-4.28, 0.93, 17.97], [-5.88, -1.85, 17.97], [-5.88, 3.4, 18.08], [-8.83, -1.7, 18.08], [-7.36, -2.55, 19.12], [-4.41, -2.55, 19.12], [-8.83, 0.0, 19.12], [-4.41, 2.55, 19.12], [-1.47, 2.55, 19.12], [-2.94, -0.0, 19.12], [-5.88, -3.4, 20.16], [-2.94, 1.7, 20.16], [-10.16, -0.93, 20.27], [-1.61, -0.93, 20.27], [-8.83, -3.24, 20.27], [-4.28, -0.93, 20.27], [-7.49, -0.93, 20.27], [-5.88, 1.85, 20.27], [-0.01, 0.01, 20.93], [-5.88, 0.0, 21.0], [-5.9, 3.37, 21.54], [-8.82, -1.68, 21.51], [-8.75, 1.69, 22.13], [-2.87, 1.66, 22.14], [-7.39, -2.42, 22.67], [-7.19, 2.61, 22.83], [-8.79, -0.15, 22.73], [-4.56, 2.5, 22.68], [-10.09, -2.51, 22.73], [-2.9, -0.17, 22.82], [-0.09, 0.05, 22.89], [-5.82, -0.0, 23.02], [-4.31, -0.87, 24.05], [-4.34, 4.04, 23.82], [-5.85, 1.69, 24.06], [-10.27, -0.87, 23.97], [-7.34, -0.86, 23.9], [-8.63, -3.35, 23.83], [-5.77, 3.4, 24.94], [-8.78, -1.73, 24.83], [-7.22, 0.73, 25.22], [-10.41, 0.78, 24.89], [-5.81, -1.68, 25.11], [-1.28, 1.58, 26.79], [-4.54, 0.75, 25.32], [-2.91, 3.38, 24.76], [-9.0, 1.54, 25.87], [-3.03, 1.96, 25.98], [-6.03, -0.25, 26.31], [-3.0, 0.49, 46.4], [-3.86, -1.25, 46.17], [-5.06, -2.79, 45.96], [-5.14, 2.86, 45.72], [-9.55, -3.02, 45.43], [-7.24, -3.19, 44.76], [-6.39, 0.91, 44.67], [-2.4, 1.37, 44.72], [-3.81, 3.9, 44.69], [-11.18, -0.18, 43.8], [-4.07, 0.69, 43.79], [-5.86, -1.29, 43.36], [-8.61, 0.43, 43.36], [-9.66, -1.27, 43.16], [-3.88, -1.17, 43.12], [-1.9, -1.06, 42.87], [-1.96, 2.2, 42.93], [-8.13, -2.36, 42.48], [-6.6, 2.04, 42.46], [-4.16, 1.91, 41.54], [-0.46, 0.65, 41.56], [-8.22, 1.28, 41.56], [-6.74, -1.27, 41.56], [-5.3, -0.22, 40.63], [-9.83, 0.56, 40.62], [-2.81, 3.66, 40.15], [-2.68, 0.35, 40.15], [-3.77, -1.32, 39.96], [-9.65, -1.32, 39.96], [-7.66, -1.2, 39.78], [-7.8, 2.11, 39.78], [-5.18, 2.69, 39.3], [-9.48, -3.19, 39.3], [-7.09, -3.23, 38.38], [-6.33, 0.6, 38.38], [-2.3, 1.23, 38.38], [-3.77, 3.78, 38.38], [-11.19, -0.22, 37.46], [-3.94, 0.56, 37.45], [-5.76, -1.44, 36.98], [-8.57, 0.35, 36.98], [-9.66, -1.32, 36.8], [-3.77, -1.32, 36.79], [-4.72, 3.89, 36.61], [-1.92, 2.11, 36.61], [-8.12, -2.41, 36.13], [-6.54, 1.9, 36.13], [-4.15, 1.86, 35.21], [-0.45, 0.6, 35.21], [-8.18, 1.23, 35.21], [-6.71, -1.32, 35.21], [-5.3, -0.22, 34.29], [-9.83, 0.56, 34.28], [-2.81, 3.66, 33.81], [-2.68, 0.35, 33.81], [-3.77, -1.32, 33.63], [-9.65, -1.32, 33.63], [-7.66, -1.2, 33.44], [-7.8, 2.11, 33.44], [-5.18, 2.69, 32.96], [-9.45, -3.2, 32.97], [-7.05, -3.31, 32.04], [-6.33, 0.57, 32.03], [-2.25, 1.18, 32.03], [-3.74, 3.73, 32.01], [-11.12, -0.35, 31.07], [-3.9, 0.49, 31.15], [-5.69, -1.49, 30.71], [-8.51, 0.18, 30.69], [-9.59, -1.47, 30.45], [-3.72, -1.37, 30.45], [-4.67, 3.83, 30.23], [-1.82, 1.94, 30.24], [-8.04, -2.58, 29.86], [-6.47, 1.88, 29.78], [-4.08, 1.73, 28.99], [-8.99, -4.61, 28.62], [-8.07, 1.13, 28.78], [-6.66, -1.48, 28.94], [-5.34, -0.28, 28.0], [-9.54, 0.44, 27.6], [-2.88, 3.38, 27.6], [-9.72, -1.6, 27.28], [-7.6, -1.57, 27.2]], "relaxed_positions_A": [[-5.89, 3.39, 7.36], [-8.92, 1.65, 8.06], [-2.86, 1.74, 8.1], [-7.44, -2.47, 8.38], [-7.25, 2.6, 8.22], [-8.8, -0.12, 8.38], [-4.54, 2.58, 8.21], [-10.18, -2.48, 8.42], [-2.98, -0.13, 8.21], [-0.04, -0.02, 8.51], [-5.85, 0.02, 8.53], [-4.49, -0.83, 9.56], [-4.32, 4.3, 9.59], [-5.91, 1.62, 9.56], [-10.25, -0.83, 9.37], [-7.38, -0.87, 9.35], [-8.79, -3.37, 9.37], [-2.94, -1.69, 10.4], [-8.81, -1.69, 10.51], [-7.22, 0.8, 10.69], [-10.45, 0.76, 10.65], [-5.86, -1.56, 10.69], [-1.37, 0.77, 10.69], [-4.5, 0.8, 10.66], [-2.96, 3.53, 10.69], [-5.93, -3.42, 11.32], [-2.9, 1.72, 11.35], [-8.79, -5.08, 11.89], [-5.92, -0.02, 11.92], [-5.88, 3.4, 12.5], [-8.84, -1.7, 12.44], [-4.55, -0.77, 13.17], [-1.34, -0.77, 13.17], [-5.88, 1.54, 13.17], [-10.43, -0.77, 13.17], [-7.22, -0.77, 13.17], [-8.83, -3.55, 13.17], [-8.83, 1.7, 13.28], [-2.94, 1.7, 13.28], [-1.47, 0.85, 14.31], [-7.36, -4.25, 14.31], [-2.94, 3.4, 14.31], [-7.36, 0.85, 14.31], [-4.41, 0.85, 14.31], [-5.88, -1.7, 14.31], [-8.83, -5.1, 15.35], [-5.88, 0.0, 15.35], [-4.28, 2.47, 15.46], [-4.55, -2.63, 15.46], [-2.94, 0.16, 15.46], [-7.22, -2.63, 15.46], [-1.61, 2.47, 15.46], [-8.83, 0.16, 15.46], [-5.88, 3.4, 16.12], [-8.83, -1.7, 16.12], [-5.88, -3.4, 16.72], [-2.94, 1.7, 16.72], [-8.83, -5.1, 17.32], [-5.88, 0.0, 17.32], [-1.61, 0.93, 17.97], [-7.22, -4.17, 17.97], [-2.94, 3.24, 17.97], [-7.49, 0.93, 17.97], [-4.28, 0.93, 17.97], [-5.88, -1.85, 17.97], [-5.88, 3.4, 18.08], [-8.83, -1.7, 18.08], [-7.36, -2.55, 19.12], [-4.41, -2.55, 19.12], [-8.83, 0.0, 19.12], [-4.41, 2.55, 19.12], [-1.47, 2.55, 19.12], [-2.94, 0.0, 19.12], [-5.88, -3.4, 20.16], [-2.94, 1.7, 20.16], [-10.16, -0.93, 20.27], [-1.61, -0.93, 20.27], [-8.83, -3.24, 20.27], [-4.28, -0.93, 20.27], [-7.49, -0.93, 20.27], [-5.88, 1.85, 20.27], [-0.01, 0.01, 20.92], [-5.88, 0.0, 20.98], [-5.9, 3.37, 21.53], [-8.82, -1.68, 21.5], [-8.75, 1.69, 22.11], [-2.87, 1.66, 22.12], [-7.4, -2.43, 22.68], [-7.18, 2.61, 22.83], [-8.8, -0.15, 22.74], [-4.55, 2.5, 22.69], [-10.1, -2.51, 22.74], [-2.89, -0.17, 22.83], [-0.08, 0.05, 22.9], [-5.83, -0.0, 23.01], [-4.31, -0.88, 24.04], [-4.34, 4.03, 23.82], [-5.85, 1.69, 24.04], [-10.28, -0.87, 23.97], [-7.35, -0.86, 23.88], [-8.64, -3.35, 23.83], [-5.77, 3.4, 24.95], [-8.77, -1.72, 24.83], [-7.22, 0.74, 25.21], [-10.44, 0.77, 24.92], [-5.81, -1.68, 25.1], [-1.28, 1.6, 26.8], [-4.53, 0.74, 25.31], [-2.92, 3.39, 24.79], [-8.99, 1.56, 25.8], [-3.02, 1.92, 25.95], [-6.02, -0.25, 26.3], [-3.0, 0.48, 46.37], [-3.86, -1.26, 46.14], [-5.05, -2.79, 45.92], [-5.13, 2.86, 45.69], [-9.55, -3.02, 45.39], [-7.24, -3.19, 44.73], [-6.39, 0.9, 44.64], [-2.39, 1.37, 44.69], [-3.81, 3.9, 44.66], [-11.18, -0.18, 43.77], [-4.07, 0.69, 43.75], [-5.86, -1.29, 43.33], [-8.6, 0.43, 43.32], [-9.66, -1.27, 43.12], [-3.87, -1.18, 43.09], [-1.89, -1.06, 42.84], [-1.96, 2.2, 42.89], [-8.13, -2.37, 42.45], [-6.59, 2.03, 42.43], [-4.16, 1.91, 41.51], [-0.45, 0.65, 41.53], [-8.21, 1.27, 41.53], [-6.74, -1.27, 41.53], [-5.3, -0.23, 40.59], [-9.83, 0.55, 40.59], [-2.81, 3.66, 40.12], [-2.68, 0.35, 40.12], [-3.77, -1.32, 39.93], [-9.65, -1.32, 39.93], [-7.66, -1.21, 39.75], [-7.8, 2.11, 39.74], [-5.17, 2.69, 39.27], [-9.47, -3.2, 39.27], [-7.08, -3.24, 38.35], [-6.33, 0.59, 38.35], [-2.29, 1.23, 38.35], [-3.76, 3.78, 38.35], [-11.18, -0.23, 37.42], [-3.94, 0.55, 37.42], [-5.75, -1.44, 36.95], [-8.56, 0.35, 36.95], [-9.65, -1.32, 36.76], [-3.76, -1.32, 36.76], [-4.71, 3.89, 36.58], [-1.91, 2.11, 36.58], [-8.11, -2.41, 36.1], [-6.53, 1.9, 36.1], [-4.14, 1.86, 35.18], [-0.45, 0.59, 35.18], [-8.18, 1.23, 35.18], [-6.71, -1.32, 35.18], [-5.3, -0.23, 34.25], [-9.83, 0.55, 34.25], [-2.81, 3.66, 33.78], [-2.68, 0.35, 33.78], [-3.77, -1.32, 33.59], [-9.65, -1.32, 33.59], [-7.66, -1.21, 33.41], [-7.8, 2.11, 33.41], [-5.17, 2.69, 32.93], [-9.45, -3.2, 32.94], [-7.05, -3.3, 32.03], [-6.31, 0.56, 32.02], [-2.25, 1.18, 32.01], [-3.74, 3.73, 31.99], [-11.12, -0.35, 31.04], [-3.9, 0.49, 31.11], [-5.69, -1.51, 30.7], [-8.51, 0.19, 30.66], [-9.59, -1.46, 30.41], [-3.73, -1.38, 30.44], [-4.68, 3.83, 30.21], [-1.82, 1.95, 30.22], [-8.04, -2.58, 29.83], [-6.5, 1.86, 29.77], [-4.09, 1.76, 28.96], [-9.03, -4.61, 28.64], [-8.11, 1.11, 28.81], [-6.65, -1.48, 28.92], [-5.35, -0.26, 27.99], [-9.54, 0.45, 27.6], [-2.87, 3.4, 27.59], [-9.72, -1.59, 27.26], [-7.59, -1.51, 27.18]], "largest_force_eV_per_A": 0.071}, "notes_on_the_results": {"warnings": ["Alone, the slab of ZnGa₂O₄ carries a field, by which its bare levels were moved 0.12 eV.", "Alone, the slab of ZnGa₂O₄ has states deep in its gap, as a face that isn't fully reconstructed does. Its bare levels, the dipole and the work may therefore be far from a real surface's, and so may the line-up where the crystals hardly bond.", "Alone, the slab of SrAu₂O₄ has states deep in its gap, as a face that isn't fully reconstructed does. Its bare levels, the dipole and the work may therefore be far from a real surface's, and so may the line-up where the crystals hardly bond.", "The joined cell has next to no gap in r²SCAN, so the offsets depend on how the states there are filled.", "The joined cell has rearranged, moving an atom of O in ZnGa₂O₄ by 1.9 Å, and another search could end elsewhere.", "The crystals have begun to react or mix, and the values include that. These atoms have lost at least half of their shortest bonds to their own crystal, and are bonded to the other: 1 O of ZnGa₂O₄ (from Ga to Au)."]}, "run_times": ["structure search with the learned potential PET-MAD and D3 (196 atoms): 686 s on 16 vCPUs (AMD EPYC).", "r²SCAN+rVV10 potentials and edges of a bulk crystal in our DFT code, 2 runs (14 atoms): 4 to 7 s each on 16 vCPUs (AMD EPYC).", "HSE06 band edges of a bulk crystal in our DFT code, 2 runs (14 atoms): 14 to 18 s each on 16 vCPUs (AMD EPYC, Intel Xeon).", "r²SCAN+rVV10 relaxation of a slab in our DFT code, 3 runs (84 to 196 atoms): 97 to 966 s each on 16 vCPUs (Intel Xeon).", "r²SCAN+rVV10 single point of a slab in our DFT code, 3 runs (84 to 196 atoms): 77 to 274 s each on 16 vCPUs (Intel Xeon)."]}